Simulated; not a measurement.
{"series": "Reactions of Ru(cod)(CO)3 in the gas: abstraction at C–H", "what_changes": "the other molecule", "about": "These values are gathered from the members' own records, and the series may have further members that aren't given here. A pair of members is compared in the methods that have both. The methods disagree on it if two put it in opposite orders, each by more than any stated margin, and it's otherwise too close to tell if one is within that margin. Signs are counted likewise. A percentage is null where the mean size is within the margin. Agreement between methods doesn't show that they're right.", "quantities": [{"quantity": "the reaction's enthalpy at 298 K, in kJ/mol", "methods_and_checks": ["Single points in def2-TZVPD in PySCF, on ωB97X-D3(BJ) structures (or in a few cases ωB97X-V's) that the learned potential OrbMol-v2 proposed, with harmonic thermal terms. Each is one reaction of free molecules in the gas, which was listed by rule, and the pair may react faster in another way. Against measurements on small molecules, ωB97M-V missed three of our five marks. Its reaction enthalpies are off by 7 kJ/mol on average (8%) in 27 cases with no transition metal, which passed, and by 20 (24%) in 14 with one, which missed. Its 16 rates of abstraction are off threefold on average, which passed. Its 12 other rates are off twentyfold, and their changes between like cases by 106%, which missed. The worst are its only two of transition metals: Ti(NMe2)4 with NH3 is ten million times too slow, for no known reason, and Fe(CO)4 with H2, which changes spin, 20,000 times too fast. Its 20 activation energies are off by 7 kJ/mol (42%), which missed. In that order CCSD(T), which lacks that Ti case, is off by 6%, 16%, elevenfold, eightfold and 21%. Four more cases have no calculated rate. Nearly all the rates are of silanes and germanes, and none is of Mo, W, Ru, Rh or Ir, nor of an exchange between centres, a silylation, an addition to an oxo or a transfer of O."], "members": [{"member": "Ru(cod)(CO)3 + CH3 → Ru(cyclo[CH2CH2CHCHCH2CHCHCH])(CO)3 + CH4 (cod is 1,5-cyclooctadiene, C8H12)", "ωB97M-V": -86.0, "PW6B95-D3(BJ)": -96.5, "PBE0-D3(BJ)": -83.4, "r²SCAN-D4": -83.3}, {"member": "Ru(cod)(CO)3 + Cl → Ru(cyclo[CH2CH2CHCHCH2CHCHCH])(CO)3 + HCl (cod is 1,5-cyclooctadiene, C8H12)", "note": "Its own record has doubts.", "ωB97M-V": -78.5, "PW6B95-D3(BJ)": -86.0, "PBE0-D3(BJ)": -79.9, "r²SCAN-D4": -91.5}, {"member": "Ru(cod)(CO)3 + H → Ru(cyclo[CH2CH2CHCHCH2CHCHCH])(CO)3 + H2 (cod is 1,5-cyclooctadiene, C8H12)", "ωB97M-V": -78.4, "PW6B95-D3(BJ)": -88.3, "PBE0-D3(BJ)": -72.2, "r²SCAN-D4": -92.1}, {"member": "Ru(cod)(CO)3 + NH2 → Ru(cyclo[CH2CH2CHCHCH2CHCHCH])(CO)3 + NH3 (cod is 1,5-cyclooctadiene, C8H12)", "ωB97M-V": -94.3, "PW6B95-D3(BJ)": -101.6, "PBE0-D3(BJ)": -91.9, "r²SCAN-D4": -93.5}, {"member": "Ru(cod)(CO)3 + O → Ru(cyclo[CH2CH2CHCHCH2CHCHCH])(CO)3 + OH (cod is 1,5-cyclooctadiene, C8H12) (O as a triplet)", "note": "Its own record has doubts.", "ωB97M-V": -77.0, "PW6B95-D3(BJ)": -83.3, "PBE0-D3(BJ)": -79.8, "r²SCAN-D4": -98.3}, {"member": "Ru(cod)(CO)3 + OH → Ru(cyclo[CH2CH2CHCHCH2CHCHCH])(CO)3 + H2O (cod is 1,5-cyclooctadiene, C8H12)", "note": "Its own record has doubts.", "ωB97M-V": -136.9, "PW6B95-D3(BJ)": -143.7, "PBE0-D3(BJ)": -135.1, "r²SCAN-D4": -141.7}], "agreement": {"margin": 4.0, "all methods": {"on_each_member's_sign": {"agree": 6, "disagree": 0}, "on_each_pair's_order": {"agree": 6, "disagree": 5, "too_close_to_tell": 4}}, "PW6B95-D3(BJ) against ωB97M-V": {"on_each_member's_sign": {"agree": 6, "disagree": 0}, "on_each_pair's_order": {"agree": 12, "disagree": 0, "too_close_to_tell": 3}, "mean_difference": -8.05, "mean_absolute_difference_as_percent_of_the_mean_size": 8.8, "mean_absolute_difference_in_changes_between_members_as_percent_of_their_mean_size": 8.6}, "PBE0-D3(BJ) against ωB97M-V": {"on_each_member's_sign": {"agree": 6, "disagree": 0}, "on_each_pair's_order": {"agree": 10, "disagree": 0, "too_close_to_tell": 5}, "mean_difference": 1.47, "mean_absolute_difference_as_percent_of_the_mean_size": 3.1, "mean_absolute_difference_in_changes_between_members_as_percent_of_their_mean_size": 16.2}, "r²SCAN-D4 against ωB97M-V": {"on_each_member's_sign": {"agree": 6, "disagree": 0}, "on_each_pair's_order": {"agree": 6, "disagree": 4, "too_close_to_tell": 5}, "mean_difference": -8.22, "mean_absolute_difference_as_percent_of_the_mean_size": 10.2, "mean_absolute_difference_in_changes_between_members_as_percent_of_their_mean_size": 48.4}}}, {"quantity": "the enthalpy of the fastest path's highest saddle over the free reactants at 298 K, in kJ/mol", "methods_and_checks": ["Single points in def2-TZVPD in PySCF, on ωB97X-D3(BJ) structures (or in a few cases ωB97X-V's) that the learned potential OrbMol-v2 proposed, with harmonic thermal terms. Each is one reaction of free molecules in the gas, which was listed by rule, and the pair may react faster in another way. Against measurements on small molecules, ωB97M-V missed three of our five marks. Its reaction enthalpies are off by 7 kJ/mol on average (8%) in 27 cases with no transition metal, which passed, and by 20 (24%) in 14 with one, which missed. Its 16 rates of abstraction are off threefold on average, which passed. Its 12 other rates are off twentyfold, and their changes between like cases by 106%, which missed. The worst are its only two of transition metals: Ti(NMe2)4 with NH3 is ten million times too slow, for no known reason, and Fe(CO)4 with H2, which changes spin, 20,000 times too fast. Its 20 activation energies are off by 7 kJ/mol (42%), which missed. In that order CCSD(T), which lacks that Ti case, is off by 6%, 16%, elevenfold, eightfold and 21%. Four more cases have no calculated rate. Nearly all the rates are of silanes and germanes, and none is of Mo, W, Ru, Rh or Ir, nor of an exchange between centres, a silylation, an addition to an oxo or a transfer of O."], "members": [{"member": "Ru(cod)(CO)3 + CH3 → Ru(cyclo[CH2CH2CHCHCH2CHCHCH])(CO)3 + CH4 (cod is 1,5-cyclooctadiene, C8H12)", "ωB97M-V": 33.1, "PW6B95-D3(BJ)": 20.0, "PBE0-D3(BJ)": 15.6, "r²SCAN-D4": 12.9}, {"member": "Ru(cod)(CO)3 + Cl → Ru(cyclo[CH2CH2CHCHCH2CHCHCH])(CO)3 + HCl (cod is 1,5-cyclooctadiene, C8H12)", "note": "Its own record has doubts.", "ωB97M-V": -58.1, "PW6B95-D3(BJ)": -69.3, "PBE0-D3(BJ)": -71.1, "r²SCAN-D4": -88.6}, {"member": "Ru(cod)(CO)3 + H → Ru(cyclo[CH2CH2CHCHCH2CHCHCH])(CO)3 + H2 (cod is 1,5-cyclooctadiene, C8H12)", "ωB97M-V": 13.5, "PW6B95-D3(BJ)": 1.6, "PBE0-D3(BJ)": -1.8, "r²SCAN-D4": -19.5}, {"member": "Ru(cod)(CO)3 + O → Ru(cyclo[CH2CH2CHCHCH2CHCHCH])(CO)3 + OH (cod is 1,5-cyclooctadiene, C8H12) (O as a triplet)", "note": "Its own record has doubts.", "ωB97M-V": -84.3, "PW6B95-D3(BJ)": -106.0, "PBE0-D3(BJ)": -97.8, "r²SCAN-D4": -133.1}, {"member": "Ru(cod)(CO)3 + OH → Ru(cyclo[CH2CH2CHCHCH2CHCHCH])(CO)3 + H2O (cod is 1,5-cyclooctadiene, C8H12)", "note": "Its own record has doubts.", "ωB97M-V": -24.5, "PW6B95-D3(BJ)": -34.1, "PBE0-D3(BJ)": -28.4, "r²SCAN-D4": -51.5}], "agreement": {"margin": 4.0, "all methods": {"on_each_member's_sign": {"agree": 4, "disagree": 1}, "on_each_pair's_order": {"agree": 10, "disagree": 0}}, "PW6B95-D3(BJ) against ωB97M-V": {"on_each_member's_sign": {"agree": 4, "disagree": 0, "too_close_to_tell": 1}, "on_each_pair's_order": {"agree": 10, "disagree": 0}, "mean_difference": -13.5, "mean_absolute_difference_as_percent_of_the_mean_size": 31.6, "mean_absolute_difference_in_changes_between_members_as_percent_of_their_mean_size": 8.5}, "PBE0-D3(BJ) against ωB97M-V": {"on_each_member's_sign": {"agree": 4, "disagree": 0, "too_close_to_tell": 1}, "on_each_pair's_order": {"agree": 10, "disagree": 0}, "mean_difference": -12.6, "mean_absolute_difference_as_percent_of_the_mean_size": 29.6, "mean_absolute_difference_in_changes_between_members_as_percent_of_their_mean_size": 9.6}, "r²SCAN-D4 against ωB97M-V": {"on_each_member's_sign": {"agree": 4, "disagree": 1}, "on_each_pair's_order": {"agree": 10, "disagree": 0}, "mean_difference": -31.9, "mean_absolute_difference_as_percent_of_the_mean_size": 74.7, "mean_absolute_difference_in_changes_between_members_as_percent_of_their_mean_size": 20.6}}}]}